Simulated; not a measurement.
{"material": "Pbca ZnSb(100) on Pnma Sb₂Se₃(101)", "family": "junctions of semiconductors and insulators", "design": {"substrate": "Sb2Se3", "film": "ZnSb", "fit": 1}, "method": "One abrupt interface between two stoichiometric slabs in vacuum, at 0 K, with the film strained to the substrate. Indices are on the axes of each space group's standard setting. Each crystal was relaxed beforehand in r²SCAN+rVV10 in VASP. The learned potential PET-MAD ranked its faces and endings, and with D3 chose the arrangement, and but for magnetic metals and some other magnets set the film's thinning and inner displacements and each slab's far face, which DFT holds as they are. r²SCAN+rVV10 in our DFT code (PAW, 480 eV, dipole correction) relaxed up to 6 Å on each side of the interface, and the same atoms of each slab alone, for up to three pairs of endings. The values are those of the pair with the highest work of separation less the cost of its two cuts, which is the potential's less what the bare slabs gain in DFT. Band edges are those of the unstrained bulk crystals in HSE06, plus any spin–orbit shift, lined up by the atoms' potentials in each slab's middle, and followed to the interface along any field there. The spin–orbit shifts of Sb₂Se₃ and ZnSb are from r²SCAN in VASP.", "check_against_measurements": {"summary": "The valence offsets were compared with published measurements on 103 pairs, whatever face was measured, and the conduction offsets on 40, many of them derived from measured gaps. They were 0.91 and 0.93 eV off (root mean square). Half of the valence offsets were within 0.38 eV, but 19 missed by over 1 eV, and the worst by 3.9 eV. Sorted afterwards, those with a face that is said to be made neutral by a partly filled plane, or with a warning of a field, did no better than predicting no change, and those with a gap of over 6 eV were about 1.2 eV off. The work and the dipole are unchecked. About a fifth of the library was added after this comparison: most of its magnets, ordered alloys and semimetals, every crystal of over 24 atoms, and those with Pr, Nd or a noble gas.", "properties": {"valence offset": {"bar": "missed, with a mean error in a change of 0.92 eV, against a bar of 0.35 and 1.76 for predicting no change", "least_change_taken_as_resolved": "0.95 eV"}, "conduction offset": {"bar": "missed, with a mean error in a change of 0.70 eV, against a bar of 0.35 and 1.42 for predicting no change", "least_change_taken_as_resolved": "0.95 eV"}}}, "warnings": ["Nothing tests how far the two crystals would react in time, or whether this interface could be grown. Other faces, endings or oxygen contents can give very different values."], "caution": "Some of these results are doubtful; see the notes after them.", "substrate": {"formula": "Sb2Se3", "space_group": "Pnma", "lattice_lengths_A": [11.993, 3.991, 11.636], "face": "(101)", "cells_in_the_ending": 1, "outer_planes_before_relaxing": "Se, Se at 1.4 Å, Sb at 1.8 Å, SbSe at 2.2 Å", "on_the_relaxed_bare_face": "each element's outermost atom lies at a depth of 0.0 Å for Se and 1.7 Å for Sb", "hse06_gap_eV": 1.34, "r2scan_rvv10_gap_without_spin_orbit_coupling_eV": 1.12, "spin_orbit_coupling_included": true, "bare_ionisation_energy_eV": 5.89, "bare_electron_affinity_eV": 4.55}, "film": {"formula": "ZnSb", "space_group": "Pbca", "lattice_lengths_A": [6.194, 7.691, 8.097], "face": "(100)", "cells_in_the_ending": 1, "outer_planes_before_relaxing": "Sb₂, Zn₂ at 0.6 Å, Zn₂ at 1.1 Å, Sb₂ at 1.8 Å", "on_the_relaxed_bare_face": "each element's outermost atom lies at a depth of 0.0 Å for Sb and 1.3 Å for Zn", "note": "The lattice lengths are the unstrained crystal's, and the bare levels the strained film's.", "hse06_gap_eV": 0.57, "r2scan_rvv10_gap_without_spin_orbit_coupling_eV": 0.43, "spin_orbit_coupling_included": true, "bare_ionisation_energy_eV": 4.73, "bare_electron_affinity_eV": 4.16}, "fit": "2 cells of ZnSb(100) on 2 of Sb₂Se₃(101), with [010] along [010], in 133.4 Å² and 248 atoms; the film is strained by +3.8% and +3.2% in the plane and −2.2% along its normal", "values": {"valence_offset_eV": 1.04, "conduction_offset_eV": 0.28, "work_of_separation_J_per_m2": 0.31, "shortest_distance_across_A": 2.46, "interface_dipole_eV": -0.11, "alignment": "staggered (type II), with the lower conduction edge in Sb₂Se₃ and the higher valence edge in ZnSb"}, "standard_errors": {}, "definitions": {"valence_offset_eV": "The film's valence edge less the substrate's.", "conduction_offset_eV": "The film's conduction edge less the substrate's.", "work_of_separation_J_per_m2": "The energy to part the interface into two relaxed slabs, with the film still strained.", "shortest_distance_across_A": "The shortest distance between an atom of the substrate and one of the film.", "interface_dipole_eV": "How far joining raises the film's levels against the substrate's, from where a common vacuum level puts them."}, "search": ["the learned potential PET-MAD, with D3's dispersion, relaxed 32 placings, and has a work of separation of 0.36 J/m² for this one", "Sb₂Se₃ ends, before relaxing and in one cell of its face, in Se, Se at 1.4 Å, Sb at 1.8 Å, SbSe at 2.2 Å", "ZnSb ends, before relaxing and in one cell of its face, in Sb₂, Zn₂ at 0.6 Å, Zn₂ at 1.1 Å, Sb₂ at 1.8 Å"], "other_endings": [], "bonding": "shortest distance across 2.46 Å (Zn–Se, the film's atom first); contacts within 1.17 times their covalent radii and 0.7 Å of both atoms' shortest: Zn–Se 3.0 per nm² at 2.46–2.53 Å, Sb–Se 0.7 per nm² at 2.62 Å, Sb–Sb 0.7 per nm² at 3.15 Å", "structure": {"cell_A": [[7.983, 0.0, 0.0], [0.0, 16.71, 0.0], [0.0, 0.0, 64.0]], "symbols": "Se Se Sb Se Sb Sb Se Sb Se Se Se Se Sb Se Sb Sb Se Sb Se Se Se Se Sb Se Sb Sb Se Sb Se Se Se Se Sb Se Sb Sb Se Sb Se Se Se Se Sb Se Sb Sb Se Sb Se Se Se Se Sb Se Sb Sb Se Sb Se Se Se Se Sb Se Sb Sb Se Sb Se Se Se Se Sb Se Sb Sb Se Sb Se Se Se Se Sb Se Sb Sb Se Sb Se Se Se Se Sb Se Sb Sb Se Sb Se Se Se Se Sb Se Sb Sb Se Sb Se Se Se Se Sb Se Sb Sb Se Sb Se Se Sb Sb Zn Zn Zn Zn Sb Sb Sb Sb Zn Zn Zn Zn Sb Sb Sb Sb Zn Zn Zn Zn Sb Sb Sb Sb Zn Zn Zn Zn Sb Sb Sb Sb Zn Zn Zn Zn Sb Sb Sb Sb Zn Zn Zn Zn Sb Sb Sb Sb Zn Zn Zn Zn Sb Sb Sb Sb Zn Zn Zn Zn Sb Sb Sb Sb Zn Zn Zn Zn Sb Sb Sb Sb Zn Zn Zn Zn Sb Sb Sb Sb Zn Zn Zn Zn Sb Sb Sb Sb Zn Zn Zn Zn Sb Sb Sb Sb Zn Zn Zn Zn Sb Sb Sb Sb Zn Zn Zn Zn Sb Sb Sb Sb Zn Zn Zn Zn Sb Sb Sb Sb Zn Zn Zn Zn Sb Sb", "substrate_atoms": 120, "positions_from_the_learned_potential_A": [[3.0, 14.91, 6.93], [1.0, 11.79, 8.19], [1.0, 14.41, 8.59], [0.99, 8.28, 8.62], [2.98, 6.59, 9.08], [2.99, 11.04, 10.01], [1.0, 4.12, 10.05], [2.99, 2.0, 10.66], [3.0, 13.41, 11.02], [1.0, 0.18, 11.39], [2.99, 6.96, 11.68], [1.0, 10.4, 12.2], [0.99, 5.1, 12.43], [2.99, 2.97, 13.06], [1.0, 12.84, 13.07], [1.0, 0.63, 14.04], [2.99, 15.55, 14.2], [2.99, 9.5, 14.54], [2.99, 12.14, 14.92], [2.99, 6.31, 15.11], [1.0, 9.39, 16.33], [1.0, 3.56, 16.53], [1.0, 6.2, 16.9], [1.0, 0.15, 17.24], [2.99, 15.07, 17.4], [2.99, 2.85, 18.37], [1.0, 12.73, 18.38], [2.99, 10.6, 19.0], [2.99, 5.29, 19.28], [1.0, 8.78, 19.76], [2.99, 15.53, 20.04], [1.0, 2.3, 20.52], [1.0, 13.71, 20.79], [2.99, 11.58, 21.41], [1.0, 4.74, 21.42], [1.0, 9.23, 22.39], [2.99, 7.45, 22.55], [2.99, 1.4, 22.89], [2.99, 4.04, 23.27], [2.99, 14.92, 23.46], [1.0, 1.29, 24.68], [1.0, 12.16, 24.88], [1.0, 14.81, 25.25], [1.0, 8.76, 25.59], [2.99, 6.97, 25.75], [2.99, 11.46, 26.72], [1.05, 4.54, 26.83], [3.04, 2.4, 27.42], [2.97, 13.86, 27.78], [1.08, 0.57, 28.06], [3.03, 7.33, 28.48], [0.98, 10.76, 28.91], [1.04, 5.51, 29.23], [3.07, 3.37, 29.85], [0.82, 13.26, 29.93], [1.1, 1.03, 30.78], [3.08, 16.0, 31.31], [2.89, 9.83, 30.7], [2.93, 12.34, 31.62], [0.9, 8.65, 32.16], [6.99, 14.91, 6.93], [4.99, 11.79, 8.19], [4.99, 14.41, 8.59], [4.98, 8.28, 8.62], [6.97, 6.59, 9.08], [6.99, 11.04, 10.01], [4.99, 4.12, 10.05], [6.98, 2.0, 10.66], [6.99, 13.41, 11.02], [4.99, 0.18, 11.39], [6.98, 6.96, 11.68], [4.99, 10.4, 12.2], [4.98, 5.1, 12.43], [6.99, 2.97, 13.06], [4.99, 12.84, 13.07], [4.99, 0.63, 14.04], [6.99, 15.55, 14.2], [6.99, 9.5, 14.54], [6.99, 12.14, 14.92], [6.99, 6.31, 15.11], [4.99, 9.39, 16.33], [4.99, 3.56, 16.53], [4.99, 6.2, 16.9], [4.99, 0.15, 17.24], [6.99, 15.07, 17.4], [6.99, 2.85, 18.37], [4.99, 12.73, 18.38], [6.99, 10.6, 19.0], [6.99, 5.29, 19.28], [4.99, 8.78, 19.76], [6.99, 15.53, 20.04], [4.99, 2.3, 20.52], [4.99, 13.71, 20.79], [6.99, 11.58, 21.41], [4.99, 4.74, 21.42], [4.99, 9.23, 22.39], [6.99, 7.45, 22.55], [6.99, 1.4, 22.89], [6.99, 4.04, 23.27], [6.99, 14.92, 23.46], [4.99, 1.29, 24.68], [4.99, 12.16, 24.88], [4.99, 14.81, 25.25], [4.99, 8.76, 25.59], [6.99, 6.97, 25.75], [6.99, 11.46, 26.72], [5.04, 4.59, 26.8], [7.09, 2.43, 27.41], [6.98, 13.85, 27.8], [5.04, 0.54, 28.18], [7.04, 7.32, 28.46], [4.94, 10.91, 28.78], [5.05, 5.47, 29.23], [7.05, 3.4, 29.83], [4.93, 13.34, 29.76], [5.07, 0.98, 30.75], [7.12, 15.95, 31.07], [6.79, 9.69, 30.84], [6.97, 12.19, 31.64], [4.92, 9.62, 33.0], [2.1, 14.15, 57.07], [4.81, 9.98, 57.07], [6.45, 11.5, 55.76], [0.45, 15.67, 55.76], [4.16, 14.49, 55.47], [2.74, 10.31, 55.46], [0.93, 12.34, 55.21], [5.98, 16.52, 55.21], [2.12, 16.56, 53.82], [4.78, 12.38, 53.82], [6.28, 10.09, 53.12], [0.62, 14.27, 53.12], [4.6, 16.34, 52.73], [2.3, 12.17, 52.72], [0.8, 9.99, 52.08], [6.1, 14.17, 52.09], [2.12, 14.17, 50.75], [4.79, 9.99, 50.75], [6.28, 12.2, 50.13], [0.62, 16.38, 50.13], [4.62, 14.31, 49.68], [2.29, 10.13, 49.68], [0.8, 12.34, 49.06], [6.11, 16.52, 49.06], [2.11, 16.52, 47.72], [4.79, 12.34, 47.72], [6.28, 10.13, 47.1], [0.62, 14.31, 47.1], [4.61, 16.38, 46.66], [2.29, 12.2, 46.65], [0.8, 9.99, 46.03], [6.1, 14.17, 46.03], [2.12, 14.17, 44.69], [4.79, 9.99, 44.7], [6.28, 12.2, 44.07], [0.62, 16.38, 44.07], [4.62, 14.31, 43.62], [2.29, 10.13, 43.62], [0.8, 12.34, 43.0], [6.11, 16.52, 43.0], [2.11, 16.52, 41.66], [4.79, 12.34, 41.67], [6.28, 10.13, 41.04], [0.62, 14.31, 41.04], [4.61, 16.38, 40.6], [2.29, 12.2, 40.59], [0.8, 9.99, 39.97], [6.1, 14.17, 39.97], [2.11, 14.14, 38.64], [4.83, 10.0, 38.64], [6.37, 12.16, 38.07], [0.63, 16.35, 38.05], [4.6, 14.31, 37.65], [2.32, 10.12, 37.62], [0.77, 12.34, 36.9], [6.1, 16.57, 36.99], [1.98, 16.63, 35.56], [5.01, 12.56, 35.56], [6.32, 10.24, 35.15], [0.32, 14.51, 35.36], [4.41, 15.94, 34.94], [3.29, 11.47, 33.98], [0.99, 10.27, 34.43], [6.19, 14.47, 33.78], [2.1, 5.8, 57.07], [4.81, 1.62, 57.07], [6.45, 3.14, 55.76], [0.45, 7.32, 55.76], [4.16, 6.14, 55.47], [2.74, 1.95, 55.46], [0.93, 3.98, 55.21], [5.98, 8.16, 55.21], [2.12, 8.2, 53.82], [4.78, 4.03, 53.82], [6.28, 1.74, 53.12], [0.62, 5.91, 53.12], [4.6, 7.99, 52.73], [2.3, 3.81, 52.72], [0.8, 1.64, 52.08], [6.1, 5.81, 52.09], [2.12, 5.81, 50.75], [4.79, 1.63, 50.75], [6.28, 3.84, 50.13], [0.62, 8.02, 50.13], [4.62, 5.96, 49.68], [2.29, 1.78, 49.68], [0.8, 3.99, 49.06], [6.11, 8.17, 49.06], [2.11, 8.16, 47.72], [4.79, 3.99, 47.72], [6.28, 1.78, 47.1], [0.62, 5.96, 47.1], [4.61, 8.02, 46.66], [2.29, 3.85, 46.65], [0.8, 1.64, 46.03], [6.1, 5.81, 46.03], [2.12, 5.81, 44.69], [4.79, 1.63, 44.7], [6.28, 3.84, 44.07], [0.62, 8.02, 44.07], [4.62, 5.96, 43.62], [2.29, 1.78, 43.62], [0.8, 3.99, 43.0], [6.11, 8.17, 43.0], [2.11, 8.16, 41.66], [4.79, 3.99, 41.67], [6.28, 1.78, 41.04], [0.62, 5.96, 41.04], [4.61, 8.02, 40.6], [2.29, 3.85, 40.59], [0.8, 1.64, 39.97], [6.1, 5.81, 39.97], [2.15, 5.83, 38.7], [4.77, 1.69, 38.7], [6.29, 3.84, 38.04], [0.61, 7.99, 38.04], [4.62, 5.95, 37.58], [2.28, 1.82, 37.63], [0.78, 4.09, 36.95], [6.11, 8.15, 36.91], [2.15, 8.03, 35.69], [4.94, 4.04, 35.52], [6.6, 1.96, 35.38], [0.19, 6.17, 35.21], [4.64, 7.62, 34.53], [2.48, 3.28, 35.03], [0.75, 1.8, 33.81], [6.15, 5.72, 33.57]], "relaxed_positions_A": [[3.0, 14.91, 6.93], [1.0, 11.79, 8.19], [1.0, 14.41, 8.59], [0.99, 8.28, 8.62], [2.98, 6.59, 9.08], [2.99, 11.04, 10.01], [1.0, 4.12, 10.05], [2.99, 2.0, 10.66], [3.0, 13.41, 11.02], [1.0, 0.18, 11.39], [2.99, 6.96, 11.68], [1.0, 10.4, 12.2], [0.99, 5.1, 12.43], [2.99, 2.97, 13.06], [1.0, 12.84, 13.07], [1.0, 0.63, 14.04], [2.99, 15.55, 14.2], [2.99, 9.5, 14.54], [2.99, 12.14, 14.92], [2.99, 6.31, 15.11], [1.0, 9.39, 16.33], [1.0, 3.56, 16.53], [1.0, 6.2, 16.9], [1.0, 0.15, 17.24], [2.99, 15.07, 17.4], [2.99, 2.85, 18.37], [1.0, 12.73, 18.38], [2.99, 10.6, 19.0], [2.99, 5.29, 19.28], [1.0, 8.78, 19.76], [2.99, 15.53, 20.04], [1.0, 2.3, 20.52], [1.0, 13.71, 20.79], [2.99, 11.58, 21.41], [1.0, 4.74, 21.42], [1.0, 9.23, 22.39], [2.99, 7.45, 22.55], [2.99, 1.4, 22.89], [2.99, 4.04, 23.27], [2.99, 14.92, 23.46], [1.0, 1.29, 24.68], [1.0, 12.16, 24.88], [1.0, 14.81, 25.25], [1.0, 8.76, 25.59], [2.99, 6.97, 25.75], [2.99, 11.46, 26.72], [1.05, 4.53, 26.83], [3.04, 2.39, 27.46], [2.96, 13.9, 27.74], [1.08, 0.58, 28.14], [3.04, 7.35, 28.41], [0.92, 10.88, 28.68], [1.03, 5.56, 29.2], [3.07, 3.44, 29.83], [0.93, 13.32, 29.44], [1.12, 1.04, 30.91], [3.08, 15.98, 31.33], [3.03, 9.68, 30.64], [2.96, 12.12, 31.75], [1.25, 8.53, 32.24], [6.99, 14.91, 6.93], [4.99, 11.79, 8.19], [4.99, 14.41, 8.59], [4.98, 8.28, 8.62], [6.97, 6.59, 9.08], [6.99, 11.04, 10.01], [4.99, 4.12, 10.05], [6.98, 2.0, 10.66], [6.99, 13.41, 11.02], [4.99, 0.18, 11.39], [6.98, 6.96, 11.68], [4.99, 10.4, 12.2], [4.98, 5.1, 12.43], [6.99, 2.97, 13.06], [4.99, 12.84, 13.07], [4.99, 0.63, 14.04], [6.99, 15.55, 14.2], [6.99, 9.5, 14.54], [6.99, 12.14, 14.92], [6.99, 6.31, 15.11], [4.99, 9.39, 16.33], [4.99, 3.56, 16.53], [4.99, 6.2, 16.9], [4.99, 0.15, 17.24], [6.99, 15.07, 17.4], [6.99, 2.85, 18.37], [4.99, 12.73, 18.38], [6.99, 10.6, 19.0], [6.99, 5.29, 19.28], [4.99, 8.78, 19.76], [6.99, 15.53, 20.04], [4.99, 2.3, 20.52], [4.99, 13.71, 20.79], [6.99, 11.58, 21.41], [4.99, 4.74, 21.42], [4.99, 9.23, 22.39], [6.99, 7.45, 22.55], [6.99, 1.4, 22.89], [6.99, 4.04, 23.27], [6.99, 14.92, 23.46], [4.99, 1.29, 24.68], [4.99, 12.16, 24.88], [4.99, 14.81, 25.25], [4.99, 8.76, 25.59], [6.99, 6.97, 25.75], [6.99, 11.46, 26.72], [5.06, 4.58, 26.79], [7.09, 2.42, 27.45], [6.95, 13.91, 27.69], [5.04, 0.56, 28.25], [7.05, 7.38, 28.41], [4.99, 10.94, 28.7], [5.07, 5.5, 29.19], [7.04, 3.44, 29.84], [5.08, 13.0, 30.31], [5.08, 0.95, 30.83], [7.12, 15.98, 31.14], [5.92, 9.21, 31.3], [6.86, 11.67, 31.66], [5.03, 9.48, 33.73], [2.25, 14.08, 57.3], [4.96, 9.91, 57.31], [6.61, 11.42, 56.0], [0.61, 15.6, 56.0], [4.32, 14.42, 55.7], [2.9, 10.24, 55.7], [1.08, 12.27, 55.45], [6.14, 16.45, 55.45], [2.27, 16.49, 54.05], [4.94, 12.31, 54.06], [6.43, 10.02, 53.36], [0.78, 14.2, 53.36], [4.76, 16.27, 52.96], [2.46, 12.1, 52.96], [0.96, 9.92, 52.32], [6.26, 14.1, 52.32], [2.27, 14.1, 50.99], [4.95, 9.92, 50.99], [6.44, 12.13, 50.37], [0.78, 16.3, 50.36], [4.77, 14.24, 49.91], [2.45, 10.06, 49.91], [0.95, 12.27, 49.3], [6.27, 16.45, 49.29], [2.27, 16.45, 47.96], [4.94, 12.27, 47.96], [6.44, 10.06, 47.33], [0.78, 14.24, 47.33], [4.77, 16.31, 46.89], [2.45, 12.13, 46.89], [0.96, 9.92, 46.26], [6.26, 14.1, 46.26], [2.27, 14.1, 44.93], [4.95, 9.92, 44.93], [6.44, 12.13, 44.31], [0.78, 16.3, 44.31], [4.77, 14.24, 43.86], [2.45, 10.06, 43.86], [0.95, 12.27, 43.24], [6.27, 16.45, 43.24], [2.27, 16.45, 41.9], [4.94, 12.27, 41.9], [6.44, 10.06, 41.28], [0.78, 14.24, 41.28], [4.77, 16.31, 40.83], [2.45, 12.13, 40.83], [0.96, 9.92, 40.2], [6.26, 14.1, 40.21], [2.28, 14.07, 38.86], [4.94, 9.92, 38.87], [6.53, 12.07, 38.28], [0.81, 16.26, 38.24], [4.78, 14.19, 37.83], [2.44, 10.01, 37.8], [0.95, 12.27, 37.14], [6.29, 16.49, 37.24], [2.17, 16.49, 35.71], [5.15, 12.47, 35.76], [6.66, 10.18, 35.43], [0.45, 14.37, 35.47], [4.67, 15.83, 35.14], [3.43, 11.38, 34.12], [1.18, 10.02, 34.39], [6.32, 14.28, 33.88], [2.25, 5.73, 57.3], [4.96, 1.55, 57.31], [6.61, 3.07, 56.0], [0.61, 7.25, 56.0], [4.32, 6.07, 55.7], [2.9, 1.88, 55.7], [1.08, 3.91, 55.45], [6.14, 8.09, 55.45], [2.27, 8.13, 54.05], [4.94, 3.95, 54.06], [6.43, 1.67, 53.36], [0.78, 5.84, 53.36], [4.76, 7.92, 52.96], [2.46, 3.74, 52.96], [0.96, 1.57, 52.32], [6.26, 5.74, 52.32], [2.27, 5.74, 50.99], [4.95, 1.56, 50.99], [6.44, 3.77, 50.37], [0.78, 7.95, 50.36], [4.77, 5.89, 49.91], [2.45, 1.71, 49.91], [0.95, 3.92, 49.3], [6.27, 8.1, 49.29], [2.27, 8.09, 47.96], [4.94, 3.92, 47.96], [6.44, 1.71, 47.33], [0.78, 5.89, 47.33], [4.77, 7.95, 46.89], [2.45, 3.77, 46.89], [0.96, 1.57, 46.26], [6.26, 5.74, 46.26], [2.27, 5.74, 44.93], [4.95, 1.56, 44.93], [6.44, 3.77, 44.31], [0.78, 7.95, 44.31], [4.77, 5.89, 43.86], [2.45, 1.71, 43.86], [0.95, 3.92, 43.24], [6.27, 8.1, 43.24], [2.27, 8.09, 41.9], [4.94, 3.92, 41.9], [6.44, 1.71, 41.28], [0.78, 5.89, 41.28], [4.77, 7.95, 40.83], [2.45, 3.77, 40.83], [0.96, 1.57, 40.2], [6.26, 5.74, 40.21], [2.31, 5.72, 38.9], [4.91, 1.58, 38.91], [6.38, 3.75, 38.26], [0.81, 7.9, 38.32], [4.8, 5.85, 37.76], [2.41, 1.66, 37.8], [0.91, 3.98, 37.21], [6.33, 8.11, 37.22], [2.22, 7.9, 35.93], [5.09, 3.86, 35.72], [6.75, 1.79, 35.52], [0.32, 6.03, 35.42], [4.71, 7.39, 35.0], [2.6, 3.22, 35.26], [0.93, 1.69, 33.99], [6.23, 5.63, 33.83]], "largest_force_eV_per_A": 0.043}, "notes_on_the_results": {"warnings": ["The joined cell has rearranged, moving an atom of Se in Sb₂Se₃ by 1.6 Å and an atom of Zn in ZnSb by 1.4 Å, and another search could end elsewhere.", "The crystals have begun to react or mix, and the values include that. These atoms have lost at least half of their shortest bonds to their own crystal, and are bonded to the other: 1 Se of Sb₂Se₃ (from Sb to Sb), 1 Se of Sb₂Se₃ (from Sb to Zn) and 1 Zn of ZnSb (from Sb to Se).", "The comparison with measurements had no search of the whole zone, and took every spin–orbit shift from r²SCAN, so it doesn't test how the edges of ZnSb are found here."]}, "run_times": ["structure search with the learned potential PET-MAD and D3 (248 atoms): 422 s on 16 vCPUs (AMD EPYC).", "r²SCAN+rVV10 potentials and edges of a bulk crystal in our DFT code, 2 runs (16 to 20 atoms): 7 to 27 s each on 16 vCPUs (AMD EPYC).", "HSE06 band edges of a bulk crystal in our DFT code, 2 runs (16 to 20 atoms): 23 to 43 s each on 16 vCPUs (AMD EPYC).", "r²SCAN+rVV10 relaxation of a slab in our DFT code (248 atoms): 3,144 s on 60 vCPUs (Intel Xeon).", "r²SCAN+rVV10 single point of a slab in our DFT code (248 atoms): 547 s on 60 vCPUs (Intel Xeon).", "r²SCAN+rVV10 relaxation of a slab in our DFT code, 2 runs (120 to 128 atoms): 166 to 246 s each on 16 vCPUs (AMD EPYC).", "r²SCAN+rVV10 single point of a slab in our DFT code, 2 runs (120 to 128 atoms): 194 to 254 s each on 16 vCPUs (AMD EPYC, Intel Xeon).", "r²SCAN+rVV10 relaxation of a slab in our DFT code, with no result as it stopped with an error, 2 runs: 241 to 251 s each on 16 vCPUs (AMD EPYC).", "HSE06 band edges of Sb₂Se₃, at listed points and over the zone, in our DFT code (20 atoms): 54 s on 16 vCPUs (Intel Xeon).", "HSE06 band edges of ZnSb, at listed points and over the zone, in our DFT code (16 atoms): 21 s on 16 vCPUs (AMD EPYC)."]}